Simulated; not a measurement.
{"subject": "Segregation of Th to the Σ5 (001) twist boundary of Ir (fcc)", "series": ["Guests at the Σ5 (001) twist boundary of Ir (fcc), in which the guest changes", "Th at the grain boundaries of Ir (fcc), in which the boundary changes", "Th at the Σ5 (001) twist boundary of fcc metals, in which the host changes"], "method": "Plane-wave PAW r²SCAN, at a cutoff of 570 eV, with no spin–orbit coupling, zero-point energy or entropy. The periodic cell has 140 sites and one guest for every 0.74 nm² of the boundary, 8.6 Å from its images. Its size is fixed, and its second boundary, whose atoms are held, is 13.7 Å away. The learned potential PET-MAD proposed forms at the boundary from 35 starts. r²SCAN relaxed 7 of those forms, mostly the likeliest to be lowest. The perfect crystal, in a cell of 108 sites, was searched likewise. The starts had the guest both on sites and in holes, and an atom that it replaces goes to the perfect crystal. The boundary has more symmetry than the whole cell, so some of the forms that were relaxed may be near copies. Only the lowest of any that match is listed. A guest beside a vacancy wasn't tried, and a large one may lie lower there. Relaxations ran to 0.015 eV/Å, looser than the program's default, on 5 k-points with a Gaussian smearing of 0.25 eV. Each energy is a single point on 28 k-points, at a smearing of 0.15 eV, with a search for lower electronic states, extrapolated to no smearing. In those the program solves a few k-points and interpolates to the rest, which isn't its default, and the search's trials take a coarser mesh. The other cells' meshes are about as dense. The other methods are such single points on r²SCAN's lowest structures, scaled to their own volume of Ir: PBEsol (330 eV, lengths × 0.9959) and RPBE (330 eV, lengths × 1.011). Neighbours are an element's atoms up to 1.25 times as far as its nearest. A segregation energy is a form's energy less that of the guest's lowest form in the perfect crystal, so a negative one means that the boundary binds it. Whether the guest would dissolve or precipitate isn't tested.", "known_errors": "In our tests on 14 cases in metals, twice the area moved the lowest segregation energy by 0.04 eV on average (6% of the mean size, and at most 0.20 eV), and the change in the work of separation by 0.05 eV on average (5% of the mean size, and at most 0.39 eV). Harder searches on other potentials found a form over 0.05 eV lower, in the bulk or at the boundary, in none of 40 random cases, and on the faces in 1 of 40.", "lab_check": "This sort missed its lab check, of segregation energies in metals. Differences between guests' enthalpies in one metal were off by 0.43 eV, or 139% of their measured size. The median of three of our higher-energy boundaries stood for a polycrystal. Ours is the lowest site's energy at 0 K, while a measurement is made hot, and averages over many sites.", "clean_boundary": {"method": "r²SCAN", "crystal": "fcc", "sigma": 5, "disorientation_deg": 36.87, "energy_J_m2": 1.34, "excess_volume_A": 0.26, "work_of_separation_J_m2": 4.97, "roomiest_hole_radius_A": 2.02, "roomiest_hole_radius_in_the_bulk_A": 1.92, "repeat_in_coincidence_cells": 1, "found_by": "A search of 1,067 trials on interatomic potentials, ranked by the learned PET-MAD, varied the grains' slide, the boundary's number of atoms and its repeat, at the crystal's composition. r²SCAN relaxed the lowest candidates, and this is the lowest of those that ended soundly, or the simplest that ties with it."}, "in_the_perfect_crystal": [{"form": "in place of Ir", "r²SCAN": {"site_without_the_guest": {"neighbours": "12 Ir at a mean 2.72 Å", "Voronoi_volume_A3": 14.2}, "guest_to_neighbours_A": {"Ir": [2.81, 2.81, 2.81, 2.81, 2.81, 2.81, 2.81, 2.81, 2.81, 2.81, 2.81, 2.81]}, "guest_Voronoi_volume_A3": 15.7, "largest_move_of_the_host_A": 0.09, "guest_Bader_charge_e": 1.69}}], "at_the_boundary": [{"form": "in place of Ir, 0.9 Å from the plane (the roomiest site)", "r²SCAN": {"site_without_the_guest": {"neighbours": "12 Ir at a mean 2.80 Å", "Voronoi_volume_A3": 15.9}, "guest_to_neighbours_A": {"Ir": [2.85, 2.85, 2.85, 2.85, 2.89, 2.89, 2.9, 2.9, 2.95, 2.95, 2.95, 2.95]}, "guest_Voronoi_volume_A3": 17.6, "largest_move_of_the_host_A": 0.13, "guest_Bader_charge_e": 1.8, "segregation_energy_eV": -2.22}}, {"form": "in place of Ir, 1.2 Å from the plane", "r²SCAN": {"site_without_the_guest": {"neighbours": "10 Ir at a mean 2.68 Å", "Voronoi_volume_A3": 15.0}, "guest_to_neighbours_A": {"Ir": [2.55, 2.82, 2.83, 2.84, 2.85, 2.9, 2.91, 2.91, 2.91, 2.94]}, "guest_Voronoi_volume_A3": 17.5, "largest_move_of_the_host_A": 0.27, "guest_Bader_charge_e": 1.74, "segregation_energy_eV": -1.58}}, {"form": "in place of Ir, 3.0 Å from the plane (the tightest site)", "r²SCAN": {"site_without_the_guest": {"neighbours": "12 Ir at a mean 2.70 Å", "Voronoi_volume_A3": 13.9}, "guest_to_neighbours_A": {"Ir": [2.77, 2.77, 2.77, 2.77, 2.83, 2.83, 2.83, 2.83, 2.85, 2.85, 2.85, 2.85]}, "guest_Voronoi_volume_A3": 15.8, "largest_move_of_the_host_A": 0.18, "guest_Bader_charge_e": 1.68, "segregation_energy_eV": 0.02}}], "lowest_form": {"segregation_energy_eV": {"r²SCAN": -2.22, "PBEsol": -2.2, "RPBE": -2.04}, "agreement": "The methods agree on the sign. In r²SCAN, PBEsol and RPBE the boundary binds the guest. They span 0.18 eV, or 8% of the largest."}, "cohesion": {"method": "The cell is parted at the weakest cut that was found for the clean boundary (others may be as weak) by 13 Å of vacuum, with a dipole correction, and relaxed. The change in the work of separation is the guest's energy on the faces less that in its lowest form at the boundary (Rice and Wang's measure), so a positive one strengthens it and a negative one embrittles it. This is ideal brittle parting, with no plasticity, and it matters only as far as the guest gathers there. r²SCAN relaxed 1 of the potential's forms on the faces.", "lab_check": "This sort passed its lab check, of the sign of a guest's effect on cohesion in metals. Most of those measurements are loose, and the size of the change is unchecked.", "with_the_guest_in_its_lowest_form_on_or_just_under_either_face": {"form": "in place of Ir, 0.8 Å beyond the outermost plane of a face", "r²SCAN": {"site_without_the_guest": {"neighbours": "8 Ir at a mean 2.68 Å"}, "guest_off_that_site_A": 0.79, "guest_to_neighbours_A": {"Ir": [2.88, 2.88, 2.88, 2.88, 3.21, 3.21, 3.21, 3.21]}, "largest_move_of_the_host_A": 0.06, "guest_Bader_charge_e": 1.87, "change_in_work_function_eV": -1.11, "segregation_energy_eV": -5.29}, "change_in_work_of_separation_eV_per_guest": {"r²SCAN": -3.07, "PBEsol": -2.91, "RPBE": -2.51}, "at_this_coverage": {"r²SCAN": {"J_m2": -0.67, "percent_of_the_clean_work": -13.4}}, "agreement": "The methods agree on the sign. In r²SCAN, PBEsol and RPBE it lowers the work of separation of the boundary. They span 0.56 eV, or 18% of the largest."}, "with_the_guest_left_where_that_cut_finds_it": "the same form"}, "structure": {"about": "The lowest form at the boundary, relaxed in r²SCAN, in Å, from the guest outwards. The boundary is normal to z.", "cell": [[6.079, 6.079, 0.0], [-6.079, 6.079, 0.0], [-1.223, -2.433, 27.438]], "atoms": "Th 0.00 0.00 0.00; Ir 1.27 -2.53 -0.31; Ir -2.54 -1.27 -0.31; Ir -1.27 2.54 -0.31; Ir 2.54 1.27 -0.31; Ir 1.86 0.63 2.12; Ir 0.63 -1.87 2.12; Ir -1.87 -0.63 2.12; Ir -0.64 1.87 2.12; Ir -0.61 -1.83 -2.23; Ir 1.84 -0.61 -2.23; Ir 0.61 1.84 -2.23; Ir -1.84 0.61 -2.23; Ir -3.60 1.17 -0.33; Ir 3.60 -1.17 -0.33; Ir -1.17 -3.60 -0.33; Ir 1.17 3.60 -0.33; Ir -0.01 0.00 3.89; Ir 0.00 0.00 -4.12; Ir 3.03 -3.04 1.70; Ir -3.05 -3.04 1.70; Ir 4.26 -0.59 2.03; Ir 2.44 -1.23 3.89; Ir 1.23 2.45 3.89; Ir -1.24 -2.45 3.89; Ir 0.58 4.27 2.03; Ir -2.46 1.23 3.89; Ir -0.60 -4.27 2.04; Ir -4.28 0.59 2.03; Ir 0.61 -4.27 -2.18; Ir -3.04 3.04 -2.22; Ir 4.27 0.62 -2.18; Ir -4.28 -0.61 -2.18; Ir 3.04 3.04 -2.22; Ir -0.62 4.28 -2.18; Ir 1.20 -2.43 -4.12; Ir -2.44 -1.20 -4.12; Ir -1.20 2.44 -4.12; Ir 2.43 1.20 -4.12; Ir 3.68 1.23 3.92; Ir 1.23 -3.69 3.92; Ir -1.24 3.69 3.92; Ir -3.70 -1.23 3.92; Ir 3.67 -1.22 -4.14; Ir -3.67 1.22 -4.14; Ir -1.22 -3.68 -4.14; Ir 1.22 3.68 -4.14; Ir -6.08 0.00 -0.01; Ir 0.60 -1.83 5.81; Ir -0.61 1.83 5.81; Ir -1.84 -0.61 5.81; Ir 1.82 0.61 5.82; Ir -0.62 -1.82 -6.03; Ir 1.82 -0.62 -6.04; Ir 0.62 1.82 -6.04; Ir -1.82 0.63 -6.04; Ir -0.01 -6.08 3.92; Ir 3.03 -3.04 5.82; Ir 4.24 -0.61 5.83; Ir -3.05 -3.04 5.82; Ir 0.60 4.25 5.83; Ir -0.61 -4.25 5.83; Ir -4.26 0.61 5.84; Ir 0.00 6.08 -4.13; Ir 3.04 3.04 -6.03; Ir -3.04 3.04 -6.03; Ir 0.62 -4.26 -6.04; Ir -0.62 4.26 -6.04; Ir 4.26 0.62 -6.04; Ir -4.26 -0.62 -6.04; Ir -0.01 -0.01 7.74; Ir 0.00 0.00 -7.95; Ir -1.22 -2.42 7.73; Ir 1.20 2.42 7.74; Ir 2.42 -1.21 7.74; Ir -2.43 1.22 7.74; Ir 1.20 -2.43 -7.95; Ir -2.43 -1.20 -7.95; Ir -1.20 2.44 -7.95; Ir 2.43 1.20 -7.95; Ir -1.22 3.65 7.73; Ir 3.65 1.23 7.74; Ir -3.65 -1.22 7.74; Ir 1.20 -3.65 7.74; Ir -1.20 -3.64 -7.95; Ir -3.64 1.20 -7.95; Ir 3.64 -1.20 -7.95; Ir 1.20 3.65 -7.95; Ir -0.62 1.81 9.65; Ir -1.83 -0.60 9.65; Ir 0.61 -1.83 9.65; Ir 1.82 0.61 9.65; Ir 0.00 -6.09 7.76; Ir 0.00 6.08 -7.96; Ir -0.60 -1.81 -9.88; Ir -1.81 0.61 -9.88; Ir 1.81 -0.60 -9.88; Ir 0.60 1.81 -9.88; Ir 3.02 -3.04 9.65; Ir 4.25 -0.60 9.65; Ir -3.06 -3.04 9.65; Ir -0.62 -4.26 9.65; Ir -4.26 0.61 9.66; Ir 3.04 3.04 -9.84; Ir -3.04 3.04 -9.84; Ir 4.27 0.61 -9.88; Ir 0.61 -4.27 -9.88; Ir -0.61 4.27 -9.88; Ir -5.46 -1.83 9.65; Ir 1.81 5.47 -9.88; Ir 0.01 0.00 11.59; Ir -1.22 -2.43 11.54; Ir 2.43 -1.21 11.58; Ir 1.21 2.42 11.58; Ir -2.45 1.22 11.58; Ir 0.00 0.00 -12.01; Ir 1.23 -2.44 -11.70; Ir -2.45 -1.23 -11.70; Ir -1.23 2.45 -11.70; Ir 2.44 1.23 -11.70; Ir -1.22 3.65 11.54; Ir -3.65 -1.20 11.58; Ir 1.21 -3.66 11.58; Ir 3.63 -1.23 -11.70; Ir 1.23 3.64 -11.70; Ir -3.64 1.23 -11.70; Ir -2.45 -4.86 11.58; Ir 4.85 2.45 -11.70; Ir 0.01 -6.08 11.59; Ir 0.00 6.08 -12.01; Ir -1.82 -0.62 13.40; Ir 0.59 -1.84 13.40; Ir -0.62 1.84 13.40; Ir 1.82 0.61 13.70; Ir -0.62 -4.24 13.40; Ir -3.03 -3.03 13.40; Ir 3.05 -3.03 13.40; Ir 4.26 -0.62 13.40; Ir -4.26 0.61 13.70; Ir -5.49 -1.84 13.40"}, "run_times": ["relaxations with the learned potential PET-MAD, which propose the guest's sites, 3 runs (108 to 140 atoms): 124 to 269 s each on 16 vCPUs (AMD EPYC, Intel Xeon).", "r²SCAN relaxation, 4 runs (108 to 109 atoms): 135 to 520 s each on 8 vCPUs (AMD EPYC).", "r²SCAN single point, with a search for lower electronic states, in the DFT code, 9 runs (108 to 140 atoms): 302 to 2,234 s each on 16 vCPUs (AMD EPYC, Intel Xeon).", "PBEsol stresses of the perfect crystal, for its lattice, in the DFT code (1 atoms): 5 s on 16 vCPUs (AMD EPYC).", "PBEsol single point, with a search for lower electronic states, in the DFT code, 2 runs (108 atoms): 139 to 169 s each on 8 vCPUs (AMD EPYC).", "RPBE stresses of the perfect crystal, for its lattice, in the DFT code (1 atoms): 5 s on 16 vCPUs (AMD EPYC).", "RPBE single point, with a search for lower electronic states, in the DFT code, 2 runs (108 atoms): 145 to 184 s each on 8 vCPUs (AMD EPYC).", "r²SCAN relaxation, 4 runs (140 atoms): 12 to 24 s each on one H200.", "r²SCAN relaxation, 8 runs (140 atoms): 391 to 658 s each on 16 vCPUs (AMD EPYC, Intel Xeon).", "r²SCAN single point, with a search for lower electronic states, in the DFT code, 3 runs (140 atoms): 56 to 91 s each on one H200.", "PBEsol single point, with a search for lower electronic states, in the DFT code, 4 runs (140 atoms): 26 to 46 s each on one H200.", "RPBE single point, with a search for lower electronic states, in the DFT code, 4 runs (140 atoms): 28 to 33 s each on one H200."]}